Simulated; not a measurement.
{"series": "Pairs of Sn on a site of C with a defect on a site of C in diamond, at the charge 0", "what_changes": "the partner", "about": "These values are gathered from the members' own records, and the series may have further members that aren't given here. A pair of members is compared in the methods that have both. The methods disagree on it if two put it in opposite orders, each by more than any stated margin, and it's otherwise too close to tell if one is within that margin. Signs are counted likewise. A percentage is null where the mean size is within the margin. Agreement between methods doesn't show that they're right.", "quantities": [{"quantity": "the relaxation volume, in Å³", "methods_and_checks": ["Plane-wave PAW DFT, from supercells' stresses, with each method on its own lattice. Against measurements, and as a share of their mean size, HSE06 missed the volumes of 12 dopants in Si, Ge, GaAs and diamond by 20% on average, the pressure shifts of 16 levels in Si, Ge, GaAs and InP by 19%, and the traceless dipoles of 6 defects in Si and diamond by 26%, with every clear sign right. Most of those levels' shifts are largely the band's own. No other host was checked, and so no oxide or nitride."], "members": [{"member": "Al on a site of C", "HSE06": 23.7, "DD-r²SCAN": 23.8, "r²SCAN": 24.3}, {"member": "B on a site of C", "HSE06": 17.3, "DD-r²SCAN": 17.5, "r²SCAN": 17.8}, {"member": "Be on a site of C", "HSE06": 15.7, "DD-r²SCAN": 15.8, "r²SCAN": 16.2}, {"member": "Mg on a site of C", "HSE06": 22.3, "DD-r²SCAN": 22.4, "r²SCAN": 23.0}, {"member": "N on a site of C", "HSE06": 17.7, "DD-r²SCAN": 17.9, "r²SCAN": 18.3}, {"member": "O on a site of C", "note": "At the charge -1 the O has left its site for the middle of a C–C bond, and the other guest has moved towards the emptied site, so the pair's name fits poorly.", "HSE06": 17.7, "DD-r²SCAN": 17.9, "r²SCAN": 18.3}, {"member": "a vacancy of C", "HSE06": 10.3, "DD-r²SCAN": 10.3, "r²SCAN": 10.5}], "agreement": {"margin": 0.7, "all methods": {"on_each_member's_sign": {"agree": 7, "disagree": 0}, "on_each_pair's_order": {"agree": 18, "disagree": 0, "too_close_to_tell": 3}}, "DD-r²SCAN against HSE06": {"on_each_member's_sign": {"agree": 7, "disagree": 0}, "on_each_pair's_order": {"agree": 18, "disagree": 0, "too_close_to_tell": 3}, "mean_difference": 0.129, "mean_absolute_difference_as_percent_of_the_mean_size": 0.7, "mean_absolute_difference_in_changes_between_members_as_percent_of_their_mean_size": 1.7}, "r²SCAN against HSE06": {"on_each_member's_sign": {"agree": 7, "disagree": 0}, "on_each_pair's_order": {"agree": 18, "disagree": 0, "too_close_to_tell": 3}, "mean_difference": 0.529, "mean_absolute_difference_as_percent_of_the_mean_size": 3.0, "mean_absolute_difference_in_changes_between_members_as_percent_of_their_mean_size": 3.3}}}]}